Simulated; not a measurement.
{"series": "Core-level shifts of Li in zinc-blende ZnSe", "what_changes": "its site, its partner and the charge", "about": "These values are gathered from the members' own records, and the series may have further members that aren't given here. A pair of members is compared in the methods that have both. The methods disagree on it if two put it in opposite orders, each by more than any stated margin, and it's otherwise too close to tell if one is within that margin. Signs are counted likewise. A percentage is null where the mean size is within the margin. Agreement between methods doesn't show that they're right.", "quantities": [{"quantity": "its Li 1s shift, against the line of Li_Zn(-1) in the same crystal, in eV", "methods_and_checks": ["Each is a ΔSCF shift in VASP, with a whole core hole, on r²SCAN's structure in a cell of 216 sites, and is positive for a higher binding energy. A small v is a vacancy. This method missed its lab check: r²SCAN's shifts of hosts' atoms were a mean 56% off those measured for the same bonds at surfaces, at interfaces and in films, mostly too large at charged defects and too small at neutral ones, and its shifts of guests were 89% off. That of Si–H in silicon had the wrong sign, and no metal's line was checked."], "members": [{"member": "Al_Zn–Li_Zn(0)", "note": "The Li has 4 Se at 2.46 to 2.51 Å.", "r²SCAN": 0.42, "HSE06": 0.43, "PBEsol": 0.4}, {"member": "Cl_Se–Li_Zn(0)", "note": "The Li has 1 Cl at 2.46 Å and 3 Se at 2.48 Å.", "r²SCAN": 1.02, "HSE06": 1.06, "PBEsol": 0.97}, {"member": "In_Zn–Li_Zn(0)", "note": "The Li has 4 Se at 2.45 to 2.49 Å.", "r²SCAN": 0.37, "HSE06": 0.37, "PBEsol": 0.35}, {"member": "Li_Zn–H_i(0)", "note": "The Li has 3 Se at 2.39 to 2.40 Å.", "r²SCAN": 0.98, "HSE06": 1.01, "PBEsol": 0.93}, {"member": "Li_Zn–Li_Zn(0), its first Li", "note": "The Li has 3 Se at 2.43 to 2.45 Å.", "r²SCAN": 1.09, "HSE06": 1.13, "PBEsol": 1.06}, {"member": "Li_Zn–Li_Zn(0), its second Li", "note": "The Li has 4 Se at 2.37 to 2.52 Å.", "r²SCAN": 0.72, "HSE06": 0.77, "PBEsol": 0.66}, {"member": "Li_Zn–v_Se(+1)", "note": "The Li has 3 Se at 2.42 Å.", "r²SCAN": 1.38, "HSE06": 1.42, "PBEsol": 1.37}, {"member": "Li_Zn–v_Se(-1)", "note": "The Li has 3 Se at 2.47 Å.", "r²SCAN": 0.89, "HSE06": 0.91, "PBEsol": 0.86}, {"member": "Li_Zn–v_Zn(-1)", "note": "The Li has 4 Se at 2.44 to 3.13 Å.", "r²SCAN": 0.88, "HSE06": 0.92, "PBEsol": 0.85}], "agreement": {"margin": 0.1, "all methods": {"on_each_member's_sign": {"agree": 9, "disagree": 0}, "on_each_pair's_order": {"agree": 30, "disagree": 0, "too_close_to_tell": 6}}, "HSE06 against r²SCAN": {"on_each_member's_sign": {"agree": 9, "disagree": 0}, "on_each_pair's_order": {"agree": 30, "disagree": 0, "too_close_to_tell": 6}, "mean_difference": 0.03, "mean_absolute_difference_as_percent_of_the_mean_size": 3.5, "mean_absolute_difference_in_changes_between_members_as_percent_of_their_mean_size": 5.0}, "PBEsol against r²SCAN": {"on_each_member's_sign": {"agree": 9, "disagree": 0}, "on_each_pair's_order": {"agree": 30, "disagree": 0, "too_close_to_tell": 6}, "mean_difference": -0.0333, "mean_absolute_difference_as_percent_of_the_mean_size": 3.9, "mean_absolute_difference_in_changes_between_members_as_percent_of_their_mean_size": 5.2}}}]}